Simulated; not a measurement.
{"material": "F-43m SiGe(110) on R-3m CaCN₂(11-20)", "family": "junctions of semiconductors and insulators", "design": {"substrate": "CaCN2", "film": "SiGe", "fit": 1}, "method": "One abrupt interface between two stoichiometric slabs in vacuum, at 0 K, with the film strained to the substrate. Indices are on the axes of each space group's standard setting. Each crystal was relaxed beforehand in r²SCAN+rVV10 in VASP. The learned potential PET-MAD ranked its faces and endings, and with D3 chose the arrangement, and but for magnetic metals and some other magnets set the film's thinning and inner displacements and each slab's far face, which DFT holds as they are. r²SCAN+rVV10 in our DFT code (PAW, 480 eV, dipole correction) relaxed up to 6 Å on each side of the interface, and the same atoms of each slab alone, for up to three pairs of endings. The values are those of the pair with the highest work of separation less the cost of its two cuts, which is the potential's less what the bare slabs gain in DFT. Band edges are those of the unstrained bulk crystals in HSE06, plus any spin–orbit shift from r²SCAN in VASP, lined up by the atoms' potentials in each slab's middle, and followed to the interface along any field there.", "check_against_measurements": {"summary": "The valence offsets were compared with published measurements on 103 pairs, whatever face was measured, and the conduction offsets on 40, many of them derived from measured gaps. They were 0.91 and 0.93 eV off (root mean square). Half of the valence offsets were within 0.38 eV, but 19 missed by over 1 eV, and the worst by 3.9 eV. Sorted afterwards, those with a face that is said to be made neutral by a partly filled plane, or with a warning of a field, did no better than predicting no change, and those with a gap of over 6 eV were about 1.2 eV off. The work and the dipole are unchecked. About a fifth of the library was added after this comparison: most of its magnets, ordered alloys and semimetals, every crystal of over 24 atoms, and those with Pr, Nd or a noble gas.", "properties": {"valence offset": {"bar": "missed, with a mean error in a change of 0.92 eV, against a bar of 0.35 and 1.76 for predicting no change", "least_change_taken_as_resolved": "0.95 eV"}, "conduction offset": {"bar": "missed, with a mean error in a change of 0.70 eV, against a bar of 0.35 and 1.42 for predicting no change", "least_change_taken_as_resolved": "0.95 eV"}}}, "known_limit": "Our DFT code often warns that a k-mesh, which is shifted off Γ, lacks the crystal's symmetry. For 107 bulk crystals with that warning, the HSE06 gaps were within 0.1 eV of VASP's. Its effect on the slabs is untested.", "warnings": ["Nothing tests how far the two crystals would react in time, or whether this interface could be grown. Other faces, endings or oxygen contents can give very different values."], "caution": "Some of these results are doubtful; see the notes after them.", "substrate": {"formula": "CaCN2", "space_group": "R-3m", "lattice_lengths_A": [3.667, 3.667, 14.834], "face": "(11-20)", "cells_in_the_ending": 1, "outer_planes_before_relaxing": "CaCN₂, CaCN₂ at 1.8 Å", "on_the_relaxed_bare_face": "each element's outermost atom lies at a depth of 0.0 Å for C, 0.0 Å for N and 0.1 Å for Ca", "hse06_gap_eV": 4.85, "r2scan_rvv10_gap_without_spin_orbit_coupling_eV": 3.92, "spin_orbit_coupling_included": false, "bare_ionisation_energy_eV": 5.18, "bare_electron_affinity_eV": 0.32}, "film": {"formula": "SiGe", "space_group": "F-43m", "lattice_lengths_A": [5.53, 5.53, 5.53], "face": "(110)", "cells_in_the_ending": 1, "outer_planes_before_relaxing": "SiGe, SiGe at 2.0 Å", "on_the_relaxed_bare_face": "each element's outermost atom lies at a depth of 0.0 Å for Ge and 0.8 Å for Si", "note": "The lattice lengths are the unstrained crystal's, and the bare levels the strained film's.", "hse06_gap_eV": 1.01, "r2scan_rvv10_gap_without_spin_orbit_coupling_eV": 0.72, "spin_orbit_coupling_included": true, "bare_ionisation_energy_eV": 5.11, "bare_electron_affinity_eV": 4.11}, "fit": "3 cells of SiGe(110) on 2 of CaCN₂(11-20), with [001] along [1-10-1], in 62.8 Å² and 158 atoms; the film is strained by +0.4% and −3.6% in the plane and +1.3% along its normal", "values": {"valence_offset_eV": 2.4, "conduction_offset_eV": -1.44, "work_of_separation_J_per_m2": 1.01, "shortest_distance_across_A": 1.82, "interface_dipole_eV": 2.34, "alignment": "straddling (type I), with the lower conduction edge in SiGe and the higher valence edge in SiGe"}, "standard_errors": {}, "definitions": {"valence_offset_eV": "The film's valence edge less the substrate's.", "conduction_offset_eV": "The film's conduction edge less the substrate's.", "work_of_separation_J_per_m2": "The energy to part the interface into two relaxed slabs, with the film still strained.", "shortest_distance_across_A": "The shortest distance between an atom of the substrate and one of the film.", "interface_dipole_eV": "How far joining raises the film's levels against the substrate's, from where a common vacuum level puts them."}, "search": ["the learned potential PET-MAD, with D3's dispersion, relaxed 32 placings, and has a work of separation of 1.09 J/m² for this one", "CaCN₂ ends, before relaxing and in one cell of its face, in CaCN₂, CaCN₂ at 1.8 Å", "SiGe ends, before relaxing and in one cell of its face, in SiGe, SiGe at 2.0 Å", "the far face of SiGe, away from the interface, is capped with hydrogen, which the count of atoms includes"], "other_endings": [], "bonding": "shortest distance across 1.82 Å (Si–N, the film's atom first); contacts within 1.17 times their covalent radii and 0.7 Å of both atoms' shortest: Si–N 3.2 per nm² at 1.82–1.92 Å, Ge–Ca 4.8 per nm² at 2.91–3.35 Å, Si–Ca 1.6 per nm² at 3.33 Å", "structure": {"cell_A": [[5.379, 0.0, 0.0], [0.379, 11.677, 0.0], [0.0, 0.0, 56.0]], "symbols": "Ca C N N Ca C N N Ca C N N Ca C N N Ca C N N Ca C N N Ca C N N Ca C N N Ca C N N Ca C N N Ca C N N Ca C N N Ca C N N Ca C N N Ca C N N Ca C N N Ca C N N Ca C N N Ca C N N Ca C N N Ge Si Ge Si Ge Si Ge Si Ge Si Ge Si Ge Si Ge Si Ge Si Ge Si Ge Si Ge Si H H Ge Si Ge Si Ge Si Ge Si Ge Si Ge Si Ge Si Ge Si Ge Si Ge Si Ge Si Ge Si H H Ge Si Ge Si Ge Si Ge Si Ge Si Ge Si Ge Si Ge Si Ge Si Ge Si Ge Si Ge Si H H", "substrate_atoms": 80, "positions_from_the_learned_potential_A": [[4.14, 2.93, 7.31], [2.71, 0.01, 7.16], [3.74, 0.66, 7.17], [4.55, 5.19, 7.19], [0.01, 0.0, 8.87], [1.45, 2.92, 9.0], [2.56, 3.42, 8.99], [0.33, 2.42, 9.0], [4.13, 2.92, 10.85], [2.69, 0.0, 10.79], [3.82, 0.48, 10.79], [4.44, 5.36, 10.8], [5.38, 0.0, 12.66], [1.44, 2.92, 12.66], [2.57, 3.4, 12.66], [0.31, 2.44, 12.66], [4.13, 2.92, 14.49], [2.69, 0.0, 14.49], [3.82, 0.48, 14.49], [4.44, 5.35, 14.49], [5.38, 0.0, 16.32], [1.44, 2.92, 16.32], [2.57, 3.4, 16.32], [0.31, 2.44, 16.32], [4.13, 2.92, 18.16], [2.69, 0.0, 18.16], [3.82, 0.48, 18.16], [4.44, 5.35, 18.16], [0.02, 0.02, 19.96], [1.47, 2.91, 20.08], [2.6, 3.37, 20.13], [0.32, 2.46, 20.05], [4.24, 2.93, 21.9], [3.15, 11.66, 21.89], [3.86, 0.54, 21.94], [4.25, 5.4, 21.96], [0.52, 11.59, 23.61], [1.72, 2.87, 23.85], [2.74, 3.51, 24.2], [0.76, 2.31, 23.4], [1.64, 8.76, 7.31], [0.21, 5.84, 7.16], [1.24, 6.5, 7.17], [2.05, 11.03, 7.19], [2.89, 5.84, 8.87], [4.32, 8.76, 9.0], [5.44, 9.26, 8.99], [3.21, 8.26, 9.0], [1.63, 8.76, 10.85], [0.19, 5.84, 10.79], [1.32, 6.32, 10.79], [1.94, 11.2, 10.8], [2.88, 5.84, 12.66], [4.32, 8.76, 12.66], [5.45, 9.24, 12.66], [3.19, 8.27, 12.66], [1.63, 8.76, 14.49], [5.57, 5.84, 14.49], [1.32, 6.32, 14.49], [1.94, 11.19, 14.49], [2.88, 5.84, 16.32], [4.32, 8.76, 16.32], [5.45, 9.24, 16.32], [3.19, 8.27, 16.32], [1.63, 8.76, 18.16], [5.57, 5.84, 18.16], [1.32, 6.32, 18.16], [1.94, 11.19, 18.16], [2.84, 5.82, 19.95], [4.31, 8.75, 19.99], [5.42, 9.26, 19.95], [3.19, 8.24, 20.05], [1.56, 8.75, 21.72], [5.38, 5.88, 21.86], [1.13, 6.34, 21.76], [2.05, 11.12, 21.84], [2.5, 5.82, 23.6], [4.11, 8.69, 23.55], [5.02, 9.29, 23.08], [3.16, 8.07, 24.11], [2.17, 3.72, 47.62], [0.89, 5.7, 47.63], [4.81, 1.77, 45.66], [3.51, 3.74, 45.66], [2.18, 3.72, 43.68], [0.76, 1.8, 43.68], [4.81, 1.77, 41.7], [3.51, 3.74, 41.7], [2.18, 3.71, 39.72], [0.76, 1.79, 39.72], [4.81, 1.77, 37.74], [3.51, 3.74, 37.74], [2.18, 3.71, 35.76], [0.76, 1.79, 35.76], [4.81, 1.77, 33.77], [3.51, 3.74, 33.77], [2.18, 3.71, 31.79], [0.76, 1.79, 31.79], [4.81, 1.8, 29.84], [3.47, 3.75, 29.76], [2.15, 3.75, 27.74], [0.78, 1.79, 27.87], [4.61, 1.64, 26.12], [3.61, 3.72, 25.78], [3.1, 3.67, 48.84], [5.35, 5.75, 48.8], [2.29, 7.61, 47.62], [1.02, 9.59, 47.63], [4.94, 5.66, 45.66], [3.64, 7.64, 45.66], [2.31, 7.61, 43.68], [0.89, 5.69, 43.68], [4.93, 5.66, 41.7], [3.64, 7.63, 41.7], [2.31, 7.61, 39.72], [0.89, 5.68, 39.72], [4.93, 5.66, 37.74], [3.64, 7.63, 37.74], [2.31, 7.61, 35.76], [0.89, 5.68, 35.76], [4.93, 5.66, 33.77], [3.64, 7.63, 33.77], [2.31, 7.61, 31.79], [0.89, 5.68, 31.79], [4.93, 5.66, 29.79], [3.59, 7.61, 29.75], [2.25, 7.58, 27.73], [0.77, 5.68, 27.71], [5.13, 5.67, 25.54], [3.78, 7.68, 25.83], [3.23, 7.57, 48.84], [5.47, 9.64, 48.8], [2.42, 11.5, 47.62], [0.76, 1.81, 47.63], [5.06, 9.56, 45.66], [3.76, 11.53, 45.66], [2.44, 11.5, 43.68], [1.01, 9.58, 43.68], [5.06, 9.55, 41.7], [3.77, 11.52, 41.7], [2.43, 11.5, 39.72], [1.01, 9.58, 39.72], [5.06, 9.55, 37.74], [3.77, 11.52, 37.74], [2.43, 11.5, 35.76], [1.01, 9.58, 35.76], [5.06, 9.55, 33.77], [3.77, 11.52, 33.77], [2.43, 11.5, 31.79], [1.01, 9.58, 31.79], [5.04, 9.52, 29.86], [3.81, 11.53, 29.84], [2.49, 11.51, 27.88], [1.06, 9.61, 27.93], [4.89, 9.74, 26.22], [3.44, 11.55, 25.67], [3.35, 11.46, 48.84], [5.22, 1.85, 48.8]], "relaxed_positions_A": [[4.14, 2.93, 7.31], [2.71, 0.01, 7.16], [3.74, 0.66, 7.17], [4.55, 5.19, 7.19], [0.01, 0.0, 8.87], [1.45, 2.92, 9.0], [2.56, 3.42, 8.99], [0.33, 2.42, 9.0], [4.13, 2.92, 10.85], [2.69, 0.0, 10.79], [3.82, 0.48, 10.79], [4.44, 5.36, 10.8], [5.38, 0.0, 12.66], [1.44, 2.92, 12.66], [2.57, 3.4, 12.66], [0.31, 2.44, 12.66], [4.13, 2.92, 14.49], [2.69, 0.0, 14.49], [3.82, 0.48, 14.49], [4.44, 5.35, 14.49], [5.38, 0.0, 16.32], [1.44, 2.92, 16.32], [2.57, 3.4, 16.32], [0.31, 2.44, 16.32], [4.13, 2.92, 18.16], [2.69, 0.0, 18.16], [3.82, 0.48, 18.16], [4.44, 5.35, 18.16], [0.05, 0.03, 19.98], [1.47, 2.93, 19.99], [2.61, 3.38, 20.06], [0.33, 2.48, 19.94], [4.23, 2.94, 21.89], [3.22, 11.66, 21.79], [3.93, 0.54, 21.86], [4.25, 5.43, 21.9], [0.66, 11.67, 23.57], [1.82, 2.9, 23.57], [2.78, 3.53, 24.08], [0.94, 2.35, 22.98], [1.64, 8.76, 7.31], [0.21, 5.84, 7.16], [1.24, 6.5, 7.17], [2.05, 11.03, 7.19], [2.89, 5.84, 8.87], [4.32, 8.76, 9.0], [5.44, 9.26, 8.99], [3.21, 8.26, 9.0], [1.63, 8.76, 10.85], [0.19, 5.84, 10.79], [1.32, 6.32, 10.79], [1.94, 11.2, 10.8], [2.88, 5.84, 12.66], [4.32, 8.76, 12.66], [5.45, 9.24, 12.66], [3.19, 8.27, 12.66], [1.63, 8.76, 14.49], [5.57, 5.84, 14.49], [1.32, 6.32, 14.49], [1.94, 11.19, 14.49], [2.88, 5.84, 16.32], [4.32, 8.76, 16.32], [5.45, 9.24, 16.32], [3.19, 8.27, 16.32], [1.63, 8.76, 18.16], [5.57, 5.84, 18.16], [1.32, 6.32, 18.16], [1.94, 11.19, 18.16], [2.83, 5.82, 19.97], [4.33, 8.75, 19.97], [5.44, 9.26, 19.94], [3.21, 8.24, 20.01], [1.61, 8.74, 21.77], [5.38, 5.89, 21.81], [1.15, 6.34, 21.72], [2.12, 11.1, 21.72], [2.49, 5.83, 23.62], [4.14, 8.73, 23.5], [5.09, 9.34, 23.1], [3.15, 8.11, 24.0], [2.1, 3.69, 47.53], [0.82, 5.67, 47.54], [4.75, 1.74, 45.56], [3.45, 3.71, 45.57], [2.12, 3.68, 43.58], [0.7, 1.76, 43.58], [4.74, 1.74, 41.61], [3.45, 3.71, 41.61], [2.12, 3.68, 39.63], [0.7, 1.76, 39.63], [4.74, 1.74, 37.64], [3.45, 3.71, 37.64], [2.12, 3.68, 35.66], [0.7, 1.76, 35.66], [4.74, 1.74, 33.68], [3.45, 3.71, 33.68], [2.12, 3.68, 31.7], [0.7, 1.76, 31.7], [4.77, 1.77, 29.73], [3.41, 3.72, 29.67], [2.1, 3.7, 27.63], [0.69, 1.76, 27.73], [4.78, 1.67, 25.78], [3.58, 3.68, 25.72], [3.04, 3.64, 48.75], [5.28, 5.71, 48.71], [2.23, 7.58, 47.53], [0.95, 9.56, 47.54], [4.87, 5.63, 45.56], [3.57, 7.61, 45.57], [2.25, 7.58, 43.58], [0.82, 5.66, 43.58], [4.87, 5.63, 41.61], [3.57, 7.6, 41.61], [2.24, 7.58, 39.63], [0.82, 5.65, 39.63], [4.87, 5.63, 37.64], [3.57, 7.6, 37.64], [2.24, 7.58, 35.66], [0.82, 5.65, 35.66], [4.87, 5.63, 33.68], [3.57, 7.6, 33.68], [2.24, 7.58, 31.7], [0.82, 5.65, 31.7], [4.85, 5.63, 29.7], [3.52, 7.58, 29.66], [2.14, 7.56, 27.63], [0.71, 5.64, 27.65], [5.08, 5.66, 25.47], [3.72, 7.7, 25.78], [3.16, 7.54, 48.75], [5.41, 9.61, 48.71], [2.35, 11.47, 47.53], [0.7, 1.78, 47.54], [5.0, 9.53, 45.56], [3.7, 11.5, 45.57], [2.37, 11.47, 43.58], [0.95, 9.55, 43.58], [5.0, 9.52, 41.61], [3.7, 11.49, 41.61], [2.37, 11.47, 39.63], [0.95, 9.55, 39.63], [5.0, 9.52, 37.64], [3.7, 11.49, 37.64], [2.37, 11.47, 35.66], [0.95, 9.55, 35.66], [5.0, 9.52, 33.68], [3.7, 11.49, 33.68], [2.37, 11.47, 31.7], [0.95, 9.55, 31.7], [4.96, 9.49, 29.79], [3.75, 11.51, 29.77], [2.44, 11.46, 27.82], [0.96, 9.61, 27.85], [4.62, 9.84, 26.28], [3.37, 11.71, 25.55], [3.29, 11.43, 48.75], [5.16, 1.82, 48.71]], "largest_force_eV_per_A": 0.02}, "notes_on_the_results": {"warnings": ["Alone, the slab of SiGe has states deep in its gap, as a face that isn't fully reconstructed does. Its bare levels, the dipole and the work may therefore be far from a real surface's, and so may the line-up where the crystals hardly bond."]}, "run_times": ["structure search with the learned potential PET-MAD and D3 (158 atoms): 521 s on 16 vCPUs (AMD EPYC).", "r²SCAN+rVV10 potentials and edges of a bulk crystal in our DFT code, 2 runs (2 to 4 atoms): 3 to 5 s each on 16 vCPUs (AMD EPYC).", "HSE06 band edges of a bulk crystal in our DFT code, 2 runs (2 to 4 atoms): 4 to 8 s each on 16 vCPUs (AMD EPYC, Intel Xeon).", "r²SCAN+rVV10 relaxation of a slab in our DFT code, 4 runs (78 to 158 atoms): 65 to 3,994 s each on 16 vCPUs (AMD EPYC, Intel Xeon).", "r²SCAN+rVV10 single point of a slab in our DFT code, 3 runs (78 to 158 atoms): 37 to 162 s each on 16 vCPUs (AMD EPYC, Intel Xeon)."]}